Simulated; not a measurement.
{"material": "Pnma HfSi(110) on I-42m Ag₂ZnSnS₄(001)", "family": "metals on semiconductors and insulators", "design": {"substrate": "Ag2ZnSnS4", "film": "HfSi", "fit": 1}, "method": "One abrupt interface between two stoichiometric slabs in vacuum, at 0 K, with the film strained to the substrate. Indices are on the axes of each space group's standard setting. Each crystal was relaxed beforehand in r²SCAN+rVV10 in VASP. The learned potential PET-MAD ranked its faces and endings, and with D3 chose the arrangement, and but for magnetic metals and some other magnets set the film's thinning and inner displacements and each slab's far face, which DFT holds as they are. r²SCAN+rVV10 in our DFT code (PAW, 480 eV, dipole correction) relaxed up to 6 Å on each side of the interface, and the same atoms of each slab alone, for up to three pairs of endings. The values are those of the pair with the highest work of separation less the cost of its two cuts, which is the potential's less what the bare slabs gain in DFT. Band edges are those of the unstrained bulk crystals in HSE06, plus any spin–orbit shift from r²SCAN in VASP, lined up by the atoms' potentials in each slab's middle, and followed to the interface along any field there.", "check_against_measurements": {"summary": "The barriers were compared with published measurements on 249 pairs, whatever face was measured and with a pair's two barriers related by its measured gap, and were 0.45 eV off for electrons and 0.53 for holes (root mean square), with the largest misses on wide gaps. Their differences between two substrates under one metal beat predicting none, though for electrons only narrowly without the gaps of over 5 eV, but those between two metals on one substrate didn't: they were 0.44 eV off against 0.38, though 70% of those measured at 0.2 eV or more had the right sign. The works were compared with those of 62 pairs, mostly from liquid drops on ceramics or glass and then raised by 28% (the median by which the solid metals' calculated surface energies exceed their liquids' measured surface tensions), and were 0.76 J/m² too high on average, most of all on nitrides, SiC and diamond, and their differences were worse than predicting none (1.04 against 0.54 J/m²). The dipole is unchecked. Where two metals' barriers were calculated to differ by 0.65 eV or more, the measured difference was typically a third of that, so a ranking of metals is the calculation's, and may not hold in real contacts. The 25 electron barriers that were calculated at 0.6 eV or less, with 1.5 eV or more for holes, were 0.5 eV too low on average. About a fifth of the library was added after this comparison: most of its magnets, ordered alloys and semimetals, every crystal of over 24 atoms, and those with Pr, Nd or a noble gas. Eleven electron barriers with those metals, seven of them Cr's, were then 0.77 eV off, or 0.43 without Cr on BN, which was 2.2 eV too low. Three more were stopped unfinished.", "properties": {"electron barrier": {"bar": "missed, with an error in a change of substrate of 0.63 eV, against a bar of 0.40 and 1.31 for predicting no change", "least_change_taken_as_resolved": "0.65 eV"}, "hole barrier": {"bar": "missed, with an error in a change of substrate of 0.80 eV, against a bar of 0.40 and 1.71 for predicting no change", "least_change_taken_as_resolved": "0.8 eV"}}, "failed": {"a barrier's change between two metals on one substrate": "an error of 0.44 eV, against a bar of 0.40 and 0.38 for predicting no change", "work of separation": "an error in a change of 1.04 J/m², against a bar of 0.45 and 0.54 for predicting no change"}}, "warnings": ["Nothing tests how far the two crystals would react in time, or whether this interface could be grown. Other faces, endings or oxygen contents can give very different values."], "caution": "Some of these results are doubtful; see the notes after them.", "substrate": {"formula": "Ag2ZnSnS4", "space_group": "I-42m", "lattice_lengths_A": [5.451, 5.451, 12.152], "face": "(001)", "cells_in_the_ending": 1, "outer_planes_before_relaxing": "Ag, S₂ at 1.6 Å (the cut goes through a plane of Ag₂, and leaves it partly filled, with Ag)", "on_the_relaxed_bare_face": "each element's outermost atom lies at a depth of 0.0 Å for Ag, 0.4 Å for S, 1.8 Å for Zn and 1.9 Å for Sn", "hse06_gap_eV": 1.32, "r2scan_rvv10_gap_without_spin_orbit_coupling_eV": 0.64, "spin_orbit_coupling_included": true, "bare_ionisation_energy_eV": 5.62, "bare_electron_affinity_eV": 4.3}, "film": {"formula": "HfSi", "space_group": "Pnma", "lattice_lengths_A": [6.853, 3.761, 5.218], "face": "(110)", "cells_in_the_ending": 1, "outer_planes_before_relaxing": "Si, Hf at 0.4 Å, Hf at 0.9 Å, Si₂ at 1.5 Å (the cut goes through a plane of Si₂, and leaves it partly filled, with Si)", "on_the_relaxed_bare_face": "each element's outermost atom lies at a depth of 0.0 Å for Si and 0.6 Å for Hf", "note": "The lattice lengths are the unstrained crystal's, and the bare levels the strained film's.", "bare_work_function_eV": 4.07}, "fit": "3 cells of HfSi(110) on 4 of Ag₂ZnSnS₄(001), with [1-10] along [110], in 118.8 Å² and 212 atoms; the film is strained by −1.4% and −1.5% in the plane and +0.9% along its normal", "values": {"electron_barrier_eV": 0.34, "hole_barrier_eV": 0.98, "work_of_separation_J_per_m2": 1.51, "shortest_distance_across_A": 2.15, "interface_dipole_eV": -0.58}, "standard_errors": {}, "definitions": {"electron_barrier_eV": "The substrate's conduction edge less the Fermi level.", "hole_barrier_eV": "The Fermi level less the substrate's valence edge.", "work_of_separation_J_per_m2": "The energy to part the interface into two relaxed slabs, with the film still strained.", "shortest_distance_across_A": "The shortest distance between an atom of the substrate and one of the film.", "interface_dipole_eV": "How far joining raises the film's levels against the substrate's, from where a common vacuum level puts them."}, "search": ["the learned potential PET-MAD, with D3's dispersion, relaxed 32 placings of 2 pairs of endings, and has a work of separation of 1.65 J/m² for this one", "Ag₂ZnSnS₄ ends, before relaxing and in one cell of its face, in Ag, S₂ at 1.6 Å (the cut goes through a plane of Ag₂, and leaves it partly filled, with Ag)", "HfSi ends, before relaxing and in one cell of its face, in Si, Hf at 0.4 Å, Hf at 0.9 Å, Si₂ at 1.5 Å (the cut goes through a plane of Si₂, and leaves it partly filled, with Si)"], "other_endings": ["in the same DFT with HfSi ending in Hf, Si₂ at 0.6 Å, Hf at 1.2 Å, Hf at 1.6 Å, which ranks 0.20 J/m² behind: electron barrier 0.54 eV, hole barrier 0.78 eV, dipole −1.08 eV and work of separation 1.28 J/m², with a bare work function of 3.76 eV for HfSi and Hf–S nearest across (its joined cell's furthest atom, of Ag, moved 2.24 Å; less sure, for a rearranged joined cell and the start of a reaction or of mixing)"], "bonding": "shortest distance across 2.15 Å (Si–S, the film's atom first); contacts within 1.17 times their covalent radii and 0.7 Å of both atoms' shortest: Si–S 3.4 per nm² at 2.15–2.41 Å, Hf–S 5.9 per nm² at 2.43–2.86 Å, Si–Ag 3.4 per nm² at 2.45–2.98 Å, Hf–Ag 6.7 per nm² at 2.82–3.11 Å", "structure": {"cell_A": [[5.451, 5.451, 0.0], [-10.901, 10.901, 0.0], [0.0, 0.0, 48.0]], "symbols": "Ag S S Zn Sn S S Ag Ag S S Zn Sn S S Ag Ag S S Zn Sn S S Ag Ag S S Zn Sn S S Ag Ag S S Zn Sn S S Ag Ag S S Zn Sn S S Ag Ag S S Zn Sn S S Ag Ag S S Zn Sn S S Ag Ag S S Zn Sn S S Ag Ag S S Zn Sn S S Ag Ag S S Zn Sn S S Ag Ag S S Zn Sn S S Ag Ag S S Zn Sn S S Ag Ag S S Zn Sn S S Ag Ag S S Zn Sn S S Ag Ag S S Zn Sn S S Ag Si Hf Hf Si Si Hf Hf Si Si Hf Hf Si Si Hf Hf Si Si Hf Hf Si Si Hf Hf Si Si Hf Hf Si Si Hf Hf Si Si Hf Hf Si Si Hf Hf Si Si Hf Hf Si Si Hf Hf Si Si Hf Hf Si Si Hf Hf Si Si Hf Hf Si Si Hf Hf Si Si Hf Hf Si Si Hf Hf Si Si Hf Hf Si Si Hf Hf Si Si Hf Hf Si", "substrate_atoms": 128, "positions_from_the_learned_potential_A": [[-2.73, 5.46, 6.56], [-4.32, 7.08, 6.97], [-1.14, 9.29, 6.96], [-2.73, 8.18, 8.35], [-5.45, 5.45, 8.41], [-1.43, 6.85, 9.8], [-4.03, 9.52, 9.8], [-5.45, 8.18, 11.44], [-2.73, 5.45, 11.44], [-1.33, 9.57, 13.08], [-4.12, 6.78, 13.08], [-5.45, 5.45, 14.48], [-2.73, 8.18, 14.48], [-4.12, 9.57, 15.88], [-1.33, 6.78, 15.88], [-2.73, 5.45, 17.52], [-5.45, 8.18, 17.52], [-4.05, 6.85, 19.16], [-1.4, 9.5, 19.16], [-2.73, 8.18, 20.56], [-5.45, 5.45, 20.56], [-1.4, 6.85, 21.96], [-4.05, 9.5, 21.96], [-5.45, 8.18, 23.6], [-2.73, 5.45, 23.6], [-1.29, 9.7, 25.3], [-4.26, 6.86, 25.25], [-5.87, 5.94, 26.67], [-2.94, 8.44, 26.57], [-3.75, 10.06, 28.22], [-1.8, 6.62, 27.62], [-0.19, 7.8, 28.95], [-2.73, 10.91, 6.56], [-4.32, 12.53, 6.97], [-6.59, 9.29, 6.96], [-8.18, 8.18, 8.35], [-5.45, 10.91, 8.41], [-1.43, 12.3, 9.8], [-9.48, 9.52, 9.8], [-5.45, 13.63, 11.44], [-2.73, 10.9, 11.44], [-6.78, 9.57, 13.08], [-4.12, 12.23, 13.08], [-5.45, 10.9, 14.48], [-8.18, 8.18, 14.48], [-9.57, 9.57, 15.88], [-6.78, 6.78, 15.88], [-2.73, 10.9, 17.52], [-5.45, 13.63, 17.52], [-4.05, 12.3, 19.16], [-6.85, 9.5, 19.16], [-8.18, 8.18, 20.56], [-5.45, 10.9, 20.56], [-6.85, 6.85, 21.96], [-9.5, 9.5, 21.96], [-5.45, 13.63, 23.6], [-2.73, 10.9, 23.6], [-6.63, 9.77, 25.35], [-4.0, 12.38, 25.29], [-5.46, 11.26, 26.7], [-8.56, 8.86, 26.66], [-0.46, 0.49, 28.31], [-6.99, 7.4, 28.07], [-5.51, 8.9, 29.43], [-8.19, 10.91, 6.56], [1.13, 1.62, 6.97], [-6.59, 14.74, 6.96], [2.72, 2.73, 8.35], [-0.0, 0.0, 8.41], [-6.88, 12.3, 9.8], [1.42, 4.07, 9.8], [0.0, 2.73, 11.44], [-8.18, 10.9, 11.44], [4.12, 4.12, 13.08], [1.33, 1.33, 13.08], [0.0, 0.0, 14.48], [2.73, 2.73, 14.48], [1.33, 4.12, 15.88], [-6.78, 12.23, 15.88], [-8.18, 10.9, 17.52], [0.0, 2.73, 17.52], [1.4, 1.4, 19.16], [4.05, 4.05, 19.16], [2.73, 2.73, 20.56], [0.0, 0.0, 20.56], [-6.85, 12.3, 21.96], [1.4, 4.05, 21.96], [0.0, 2.73, 23.6], [-8.18, 10.9, 23.6], [3.66, 3.7, 25.26], [-9.72, 12.03, 25.21], [5.02, 5.27, 26.05], [2.03, 2.68, 27.03], [1.59, 5.95, 28.72], [-6.96, 12.25, 28.29], [-5.47, 14.29, 28.14], [2.72, 5.46, 6.56], [1.13, 7.08, 6.97], [-1.14, 3.84, 6.96], [-2.73, 2.73, 8.35], [-0.0, 5.45, 8.41], [4.03, 6.85, 9.8], [-4.03, 4.07, 9.8], [0.0, 8.18, 11.44], [2.73, 5.45, 11.44], [-1.33, 4.12, 13.08], [1.33, 6.78, 13.08], [0.0, 5.45, 14.48], [-2.73, 2.73, 14.48], [-4.12, 4.12, 15.88], [-1.33, 1.33, 15.88], [2.73, 5.45, 17.52], [0.0, 8.18, 17.52], [1.4, 6.85, 19.16], [-1.4, 4.05, 19.16], [-2.73, 2.73, 20.56], [0.0, 5.45, 20.56], [-1.4, 1.4, 21.96], [-4.05, 4.05, 21.96], [0.0, 8.18, 23.6], [2.73, 5.45, 23.6], [-1.01, 4.28, 25.13], [1.67, 7.04, 25.21], [-0.22, 6.18, 26.0], [-3.16, 3.8, 26.33], [0.62, 10.23, 28.55], [-1.91, 3.31, 28.68], [0.78, 3.37, 29.46], [-8.0, 8.18, 41.44], [-1.24, 11.31, 40.79], [-5.54, 8.8, 40.3], [-4.23, 6.53, 40.16], [-3.75, 10.67, 39.86], [-2.47, 8.27, 39.2], [-3.12, 13.1, 38.78], [-1.83, 10.67, 38.32], [-6.74, 9.42, 38.04], [-5.51, 7.07, 37.64], [-4.31, 10.08, 37.14], [-3.11, 7.75, 36.67], [-2.54, 11.93, 36.4], [-1.24, 9.51, 35.97], [-7.31, 8.89, 35.48], [-6.01, 6.47, 35.07], [-5.45, 10.65, 34.76], [-4.25, 8.31, 34.28], [-3.07, 11.33, 33.79], [-1.85, 9.0, 33.36], [-6.73, 7.71, 33.12], [0.06, 10.76, 32.76], [-6.09, 10.1, 32.23], [-4.79, 7.66, 31.61], [-4.34, 11.87, 31.32], [-3.08, 9.57, 30.96], [-1.92, 12.61, 30.59], [-0.66, 10.37, 30.27], [-4.37, 4.54, 41.44], [2.39, 7.67, 40.79], [-1.91, 5.17, 40.3], [-0.59, 2.89, 40.16], [-0.11, 7.04, 39.86], [1.16, 4.63, 39.2], [0.51, 9.47, 38.78], [1.8, 7.03, 38.32], [-3.1, 5.79, 38.04], [-1.88, 3.44, 37.64], [-0.67, 6.45, 37.14], [0.52, 4.11, 36.67], [1.09, 8.3, 36.4], [2.39, 5.87, 35.97], [-3.66, 5.25, 35.48], [-2.37, 2.81, 35.02], [-1.81, 7.03, 34.76], [-0.59, 4.68, 34.29], [0.6, 7.71, 33.82], [1.85, 5.35, 33.4], [-3.04, 4.1, 33.14], [3.63, 7.12, 32.51], [-2.41, 6.48, 32.21], [-1.08, 4.13, 31.58], [-0.62, 8.28, 31.4], [0.75, 6.0, 31.08], [-3.58, 3.75, 30.57], [3.28, 6.88, 29.79], [-0.73, 0.91, 41.44], [-4.88, 14.94, 40.79], [-9.17, 12.43, 40.3], [-7.86, 10.16, 40.16], [-7.38, 14.31, 39.86], [-6.1, 11.9, 39.2], [4.14, 5.83, 38.78], [-5.47, 14.3, 38.32], [0.53, 2.15, 38.04], [-9.14, 10.7, 37.64], [-7.94, 13.72, 37.14], [-6.74, 11.38, 36.67], [-6.18, 15.57, 36.4], [-4.87, 13.14, 35.97], [-0.04, 1.62, 35.48], [-9.65, 10.1, 35.07], [1.82, 3.38, 34.78], [-7.9, 11.94, 34.32], [-6.68, 14.95, 33.82], [-5.52, 12.6, 33.34], [-10.37, 11.36, 33.14], [-3.63, 14.38, 32.76], [1.23, 2.86, 32.27], [-8.44, 11.31, 31.67], [3.07, 4.57, 31.4], [-6.72, 13.13, 30.84], [-5.43, 16.22, 30.6], [-4.12, 13.94, 30.2]], "relaxed_positions_A": [[-2.73, 5.46, 6.56], [-4.32, 7.08, 6.97], [-1.14, 9.29, 6.96], [-2.73, 8.18, 8.35], [-5.45, 5.45, 8.41], [-1.43, 6.85, 9.8], [-4.03, 9.52, 9.8], [-5.45, 8.18, 11.44], [-2.73, 5.45, 11.44], [-1.33, 9.57, 13.08], [-4.12, 6.78, 13.08], [-5.45, 5.45, 14.48], [-2.73, 8.18, 14.48], [-4.12, 9.57, 15.88], [-1.33, 6.78, 15.88], [-2.73, 5.45, 17.52], [-5.45, 8.18, 17.52], [-4.05, 6.85, 19.16], [-1.4, 9.5, 19.16], [-2.73, 8.18, 20.56], [-5.45, 5.45, 20.56], [-1.4, 6.85, 21.96], [-4.05, 9.5, 21.96], [-5.45, 8.18, 23.6], [-2.73, 5.45, 23.6], [-1.29, 9.69, 25.32], [-4.27, 6.87, 25.27], [-5.91, 5.97, 26.68], [-2.93, 8.43, 26.6], [-3.7, 10.06, 28.24], [-1.8, 6.6, 27.68], [-0.16, 7.89, 28.88], [-2.73, 10.91, 6.56], [-4.32, 12.53, 6.97], [-6.59, 9.29, 6.96], [-8.18, 8.18, 8.35], [-5.45, 10.91, 8.41], [-1.43, 12.3, 9.8], [-9.48, 9.52, 9.8], [-5.45, 13.63, 11.44], [-2.73, 10.9, 11.44], [-6.78, 9.57, 13.08], [-4.12, 12.23, 13.08], [-5.45, 10.9, 14.48], [-8.18, 8.18, 14.48], [-9.57, 9.57, 15.88], [-6.78, 6.78, 15.88], [-2.73, 10.9, 17.52], [-5.45, 13.63, 17.52], [-4.05, 12.3, 19.16], [-6.85, 9.5, 19.16], [-8.18, 8.18, 20.56], [-5.45, 10.9, 20.56], [-6.85, 6.85, 21.96], [-9.5, 9.5, 21.96], [-5.45, 13.63, 23.6], [-2.73, 10.9, 23.6], [-6.66, 9.76, 25.33], [-3.99, 12.36, 25.27], [-5.49, 11.27, 26.67], [-8.58, 8.84, 26.65], [-0.44, 0.54, 28.33], [-6.98, 7.44, 28.12], [-5.47, 8.91, 29.47], [-8.19, 10.91, 6.56], [1.13, 1.62, 6.97], [-6.59, 14.74, 6.96], [2.72, 2.73, 8.35], [-0.0, 0.0, 8.41], [-6.88, 12.3, 9.8], [1.42, 4.07, 9.8], [0.0, 2.73, 11.44], [-8.18, 10.9, 11.44], [4.12, 4.12, 13.08], [1.33, 1.33, 13.08], [0.0, 0.0, 14.48], [2.73, 2.73, 14.48], [1.33, 4.12, 15.88], [-6.78, 12.23, 15.88], [-8.18, 10.9, 17.52], [0.0, 2.73, 17.52], [1.4, 1.4, 19.16], [4.05, 4.05, 19.16], [2.73, 2.73, 20.56], [0.0, 0.0, 20.56], [-6.85, 12.3, 21.96], [1.4, 4.05, 21.96], [0.0, 2.73, 23.6], [-8.18, 10.9, 23.6], [3.67, 3.72, 25.24], [-9.73, 12.05, 25.22], [5.02, 5.28, 26.08], [2.07, 2.72, 27.01], [1.61, 6.02, 28.68], [-6.97, 12.24, 28.26], [-5.47, 14.34, 28.19], [2.72, 5.46, 6.56], [1.13, 7.08, 6.97], [-1.14, 3.84, 6.96], [-2.73, 2.73, 8.35], [-0.0, 5.45, 8.41], [4.03, 6.85, 9.8], [-4.03, 4.07, 9.8], [0.0, 8.18, 11.44], [2.73, 5.45, 11.44], [-1.33, 4.12, 13.08], [1.33, 6.78, 13.08], [0.0, 5.45, 14.48], [-2.73, 2.73, 14.48], [-4.12, 4.12, 15.88], [-1.33, 1.33, 15.88], [2.73, 5.45, 17.52], [0.0, 8.18, 17.52], [1.4, 6.85, 19.16], [-1.4, 4.05, 19.16], [-2.73, 2.73, 20.56], [0.0, 5.45, 20.56], [-1.4, 1.4, 21.96], [-4.05, 4.05, 21.96], [0.0, 8.18, 23.6], [2.73, 5.45, 23.6], [-1.06, 4.26, 25.12], [1.63, 7.0, 25.2], [-0.26, 6.16, 26.03], [-3.21, 3.77, 26.33], [0.64, 10.29, 28.58], [-1.88, 3.36, 28.69], [0.82, 3.45, 29.46], [-8.05, 8.17, 41.49], [-1.29, 11.3, 40.84], [-5.59, 8.79, 40.35], [-4.27, 6.52, 40.21], [-3.79, 10.67, 39.9], [-2.52, 8.26, 39.24], [-3.17, 13.09, 38.83], [-1.88, 10.66, 38.37], [-6.78, 9.41, 38.08], [-5.56, 7.06, 37.68], [-4.36, 10.08, 37.19], [-3.16, 7.74, 36.71], [-2.59, 11.92, 36.45], [-1.29, 9.5, 36.02], [-7.34, 8.88, 35.52], [-6.04, 6.46, 35.1], [-5.49, 10.65, 34.8], [-4.27, 8.3, 34.31], [-3.1, 11.34, 33.83], [-1.87, 9.0, 33.39], [-6.74, 7.71, 33.16], [0.03, 10.76, 32.78], [-6.1, 10.1, 32.27], [-4.77, 7.64, 31.64], [-4.36, 11.83, 31.32], [-3.06, 9.56, 30.98], [-1.93, 12.65, 30.64], [-0.65, 10.41, 30.3], [-4.41, 4.53, 41.49], [2.34, 7.67, 40.84], [-1.95, 5.16, 40.35], [-0.64, 2.88, 40.21], [-0.16, 7.03, 39.9], [1.12, 4.62, 39.24], [0.46, 9.46, 38.83], [1.75, 7.03, 38.37], [-3.15, 5.78, 38.08], [-1.92, 3.43, 37.68], [-0.72, 6.44, 37.19], [0.48, 4.1, 36.71], [1.04, 8.29, 36.45], [2.35, 5.87, 36.02], [-3.69, 5.24, 35.51], [-2.39, 2.81, 35.05], [-1.83, 7.02, 34.8], [-0.61, 4.68, 34.33], [0.58, 7.71, 33.85], [1.81, 5.35, 33.4], [-3.06, 4.1, 33.15], [3.62, 7.1, 32.52], [-2.41, 6.49, 32.25], [-1.09, 4.14, 31.64], [-0.63, 8.26, 31.4], [0.76, 6.01, 31.04], [-3.58, 3.74, 30.58], [3.32, 6.9, 29.8], [-0.78, 0.9, 41.49], [-4.92, 14.93, 40.84], [-9.22, 12.43, 40.35], [-7.91, 10.15, 40.21], [-7.43, 14.3, 39.9], [-6.15, 11.89, 39.24], [4.1, 5.83, 38.83], [-5.52, 14.29, 38.37], [0.48, 2.14, 38.08], [-9.19, 10.7, 37.68], [-7.99, 13.71, 37.19], [-6.79, 11.37, 36.71], [-6.22, 15.56, 36.45], [-4.92, 13.13, 36.02], [-0.07, 1.61, 35.52], [-9.68, 10.09, 35.1], [1.79, 3.38, 34.82], [-7.92, 11.93, 34.35], [-6.7, 14.95, 33.86], [-5.54, 12.61, 33.37], [-10.38, 11.36, 33.16], [-3.64, 14.37, 32.75], [1.22, 2.84, 32.3], [-8.44, 11.31, 31.7], [3.05, 4.54, 31.4], [-6.72, 13.1, 30.82], [-5.43, 16.21, 30.62], [-4.17, 13.87, 30.21]], "largest_force_eV_per_A": 0.017}, "notes_on_the_results": {"known_limit": "Against measurements of liquid metals on crystals with a gap, this method's works of separation did worse than predicting no change. They are those of ideal, clean faces, and can be many times the measured ones, above all on diamond, SiC and nitrides. Our DFT code often warns that a k-mesh, which is shifted off Γ, lacks the crystal's symmetry. For 107 bulk crystals with that warning, the HSE06 gaps were within 0.1 eV of VASP's. Its effect on the slabs is untested. ", "warnings": ["Ag₂ZnSnS₄'s bare levels, and so the dipole, are those of its partly filled plane, and may be far from a real surface's. So may the line-up, where the crystals hardly bond.", "The joined cell has rearranged, moving an atom of S in Ag₂ZnSnS₄ by 2.6 Å, and another search could end elsewhere."]}, "run_times": ["structure search with the learned potential PET-MAD and D3 (212 atoms): 458 s on 16 vCPUs (AMD EPYC).", "r²SCAN+rVV10 potentials and edges of a bulk crystal in our DFT code (8 atoms): 5 s on 16 vCPUs (AMD EPYC).", "HSE06 band edges of a bulk crystal in our DFT code (8 atoms): 12 s on 16 vCPUs (AMD EPYC).", "r²SCAN+rVV10 relaxation of a slab in our DFT code, 5 runs (84 to 212 atoms): 81 to 864 s each on 16 vCPUs (AMD EPYC, Intel Xeon).", "r²SCAN+rVV10 single point of a slab in our DFT code, 5 runs (84 to 212 atoms): 59 to 904 s each on 16 vCPUs (AMD EPYC, Intel Xeon)."]}